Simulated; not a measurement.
{"formula": "RbGdP2Se6", "space_group": "P2_1", "property": "magnetic ground state among collinear orders", "method": {"name": "r²SCAN+rVV10", "program": "dft", "known_error": "On compounds whose moments are Gd's in our tests, it told rightly whether a magnet has a net moment or is an antiferromagnet in 74 of 88, and gave a net moment to 14 of the 68 antiferromagnets. Its competing phases and elements may have used any of our builds. Put on one zero, their energies agreed within 0.13 meV per atom in nine of ten, but about one magnetic run in fifty ended in another state."}, "notes": ["The moments are spins alone, and a site's is that within a sphere whose radius is about 0.4 of its atom's shortest bond.", "The gap in r²SCAN+rVV10 is typically 20 to 30% too narrow, by our tests."], "caution": "Some of these results are doubtful; see the notes after them.", "values": {"magnetic_order": "ferromagnetic", "kind_of_order_is_decided_in_this_method": false, "net_moment_μB_per_formula_unit": 7.0, "magnetisation_T": 0.3, "site_moments_μB": {"Gd": 7.02}, "list_of_orders": [{"order": "spins opposed in none of the Gd–Gd pairs at 4.81 Å, none at 5.41 Å and all at 10.58 Å", "energy_meV_per_magnetic_atom": 0.0}, {"order": "parallel spins", "energy_meV_per_magnetic_atom": 0}, {"order": "spins opposed in none of the Gd–Gd pairs at 4.81 Å, all at 5.41 Å and all at 10.58 Å", "energy_meV_per_magnetic_atom": 0.2}, {"order": "spins opposed in none of the Gd–Gd pairs at 4.81 Å, all at 5.41 Å and none at 10.58 Å", "energy_meV_per_magnetic_atom": 0.2}, {"order": "spins opposed in all of the Gd–Gd pairs at 4.81 Å, all at 5.41 Å and all at 10.58 Å", "energy_meV_per_magnetic_atom": 0.8}]}, "structure": {"cell": {"a": 6.842, "b": 7.57, "c": 10.585, "beta": 92.89}, "sites": [["Rb", "2a", 0.197, 0, -0.001], ["Gd", "2a", 0.2827, 0.7892, 0.4991], ["P", "2a", 0.1802, 0.2968, 0.3282], ["P", "2a", 0.2938, 0.521, 0.2134], ["Se", "2a", 0.0812, 0.7274, 0.2427], ["Se", "2a", 0.0992, 0.7017, 0.7504], ["Se", "2a", 0.135, 0.4179, 0.5156], ["Se", "2a", 0.319, 0.4386, 0.0223], ["Se", "2a", 0.4175, 0.0981, 0.3315], ["Se", "2a", 0.4407, 0.1001, 0.6696]], "relaxed_in": "r²SCAN+rVV10", "starting_structure": "a guess, made by putting other elements into another crystal's structure, and relaxing or resizing it with learned potentials"}, "ground_state": {"method": "r²SCAN+rVV10", "program": "dft", "energy_above_hull_meV_per_atom": 0}, "notes_on_the_results": {"notes": ["By their coarse meshes of k-points, the list's energies can be several meV off.", "The lowest orders that were compared lie within 1 meV per magnetic atom of each other, so in this method the crystal would order only below about 10 K, if at all, unless other pairs of spins couple more strongly.", "The magnetic order is undecided, since the lowest states are too close to rank with confidence. One of them has opposed spins and no net moment, and the values are for another.", "This is the lowest state found from 17 collinear starts. The list's distances and energies, per Gd, are from rougher runs with fewer k-points, on the structure relaxed from parallel spins. With the full k-points, and relaxed only where that promised a gain, the best other state lies within 0.1 meV per Gd of it. The list leaves out further states, from +0.4 up."]}}